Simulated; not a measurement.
{"material": "Pnma TiB(001) on Pnma PbBr₂(101)", "family": "metals on semiconductors and insulators", "design": {"substrate": "PbBr2", "film": "TiB", "fit": 1}, "method": "One abrupt interface between two stoichiometric slabs in vacuum, at 0 K, with the film strained to the substrate. Indices are on the axes of each space group's standard setting. Each crystal was relaxed beforehand in r²SCAN+rVV10 in VASP. The learned potential PET-MAD ranked its faces and endings, and with D3 chose the arrangement, and but for magnetic metals and some other magnets set the film's thinning and inner displacements and each slab's far face, which DFT holds as they are. r²SCAN+rVV10 in our DFT code (PAW, 480 eV, dipole correction) relaxed up to 6 Å on each side of the interface, and the same atoms of each slab alone, for up to three pairs of endings. The values are those of the pair with the highest work of separation less the cost of its two cuts, which is the potential's less what the bare slabs gain in DFT. Band edges are those of the unstrained bulk crystals in HSE06, plus any spin–orbit shift, lined up by the atoms' potentials in each slab's middle, and followed to the interface along any field there. The spin–orbit shifts of PbBr₂ are HSE06's own, on that build. They're how far the whole zone's edges move, against the mean potential, when the coupling is turned on.", "check_against_measurements": {"summary": "The barriers were compared with published measurements on 249 pairs, whatever face was measured and with a pair's two barriers related by its measured gap, and were 0.45 eV off for electrons and 0.53 for holes (root mean square), with the largest misses on wide gaps. Their differences between two substrates under one metal beat predicting none, though for electrons only narrowly without the gaps of over 5 eV, but those between two metals on one substrate didn't: they were 0.44 eV off against 0.38, though 70% of those measured at 0.2 eV or more had the right sign. The works were compared with those of 62 pairs, mostly from liquid drops on ceramics or glass and then raised by 28% (the median by which the solid metals' calculated surface energies exceed their liquids' measured surface tensions), and were 0.76 J/m² too high on average, most of all on nitrides, SiC and diamond, and their differences were worse than predicting none (1.04 against 0.54 J/m²). The dipole is unchecked. Where two metals' barriers were calculated to differ by 0.65 eV or more, the measured difference was typically a third of that, so a ranking of metals is the calculation's, and may not hold in real contacts. The 25 electron barriers that were calculated at 0.6 eV or less, with 1.5 eV or more for holes, were 0.5 eV too low on average. About a fifth of the library was added after this comparison: most of its magnets, ordered alloys and semimetals, every crystal of over 24 atoms, and those with Pr, Nd or a noble gas. Eleven electron barriers with those metals, seven of them Cr's, were then 0.77 eV off, or 0.43 without Cr on BN, which was 2.2 eV too low. Three more were stopped unfinished.", "properties": {"electron barrier": {"bar": "missed, with an error in a change of substrate of 0.63 eV, against a bar of 0.40 and 1.31 for predicting no change", "least_change_taken_as_resolved": "0.65 eV"}, "hole barrier": {"bar": "missed, with an error in a change of substrate of 0.80 eV, against a bar of 0.40 and 1.71 for predicting no change", "least_change_taken_as_resolved": "0.8 eV"}}, "failed": {"a barrier's change between two metals on one substrate": "an error of 0.44 eV, against a bar of 0.40 and 0.38 for predicting no change", "work of separation": "an error in a change of 1.04 J/m², against a bar of 0.45 and 0.54 for predicting no change"}}, "known_limit": "Against measurements of liquid metals on crystals with a gap, this method's works of separation did worse than predicting no change. They are those of ideal, clean faces, and can be many times the measured ones, above all on diamond, SiC and nitrides.", "warnings": ["Nothing tests how far the two crystals would react in time, or whether this interface could be grown. Other faces, endings or oxygen contents can give very different values."], "caution": "Some of these results are doubtful; see the notes after them.", "substrate": {"formula": "PbBr2", "space_group": "Pnma", "lattice_lengths_A": [8.011, 4.732, 9.574], "face": "(101)", "cells_in_the_ending": 1, "outer_planes_before_relaxing": "Br, PbBr at 0.8 Å, PbBr₂ at 1.7 Å", "on_the_relaxed_bare_face": "each element's outermost atom lies at a depth of 0.0 Å for Br and 1.0 Å for Pb", "hse06_gap_eV": 3.39, "r2scan_rvv10_gap_without_spin_orbit_coupling_eV": 3.55, "spin_orbit_coupling_included": true, "bare_ionisation_energy_eV": 7.32, "bare_electron_affinity_eV": 3.93}, "film": {"formula": "TiB", "space_group": "Pnma", "lattice_lengths_A": [6.101, 3.047, 4.554], "face": "(001)", "cells_in_the_ending": 1, "outer_planes_before_relaxing": "TiB, TiB at 1.1 Å, TiB at 2.3 Å", "on_the_relaxed_bare_face": "each element's outermost atom lies at a depth of 0.0 Å for Ti and 0.3 Å for B", "note": "The lattice lengths are the unstrained crystal's, and the bare levels the strained film's.", "bare_work_function_eV": 3.89}, "fit": "6 cells of TiB(001) on 2 of PbBr₂(101), with [010] along [010], in 118.1 Å² and 216 atoms; the film is strained by +3.5% and +2.3% in the plane and −1.0% along its normal", "values": {"electron_barrier_eV": 0.39, "hole_barrier_eV": 3.0, "work_of_separation_J_per_m2": 1.68, "shortest_distance_across_A": 2.45, "interface_dipole_eV": -0.44}, "standard_errors": {}, "definitions": {"electron_barrier_eV": "The substrate's conduction edge less the Fermi level.", "hole_barrier_eV": "The Fermi level less the substrate's valence edge.", "work_of_separation_J_per_m2": "The energy to part the interface into two relaxed slabs, with the film still strained.", "shortest_distance_across_A": "The shortest distance between an atom of the substrate and one of the film.", "interface_dipole_eV": "How far joining raises the film's levels against the substrate's, from where a common vacuum level puts them."}, "search": ["the learned potential PET-MAD, with D3's dispersion, relaxed 48 placings of 3 pairs of endings, and has a work of separation of 1.84 J/m² for this one", "PbBr₂ ends, before relaxing and in one cell of its face, in Br, PbBr at 0.8 Å, PbBr₂ at 1.7 Å", "TiB ends, before relaxing and in one cell of its face, in TiB, TiB at 1.1 Å, TiB at 2.3 Å"], "other_endings": ["in the same DFT with TiB ending in TiB, TiB at 1.3 Å, TiB at 2.3 Å, which ranks 0.46 J/m² behind: electron barrier 1.13 eV, hole barrier 2.26 eV, dipole −1.39 eV and work of separation 1.16 J/m², with a bare work function of 3.68 eV for TiB and Ti–Br nearest across (its joined cell's furthest atom, of Pb, moved 1.63 Å; less sure, for a rearranged joined cell)", "in the same DFT with TiB ending in B, TiB at 1.0 Å, TiB at 2.2 Å, which ranks 0.65 J/m² behind: electron barrier 0.64 eV, hole barrier 2.75 eV, dipole −0.68 eV and work of separation 1.25 J/m², with a bare work function of 3.89 eV for TiB and B–Pb nearest across (its joined cell's furthest atom, of B, moved 1.44 Å; less sure, for a rearranged joined cell)"], "bonding": "shortest distance across 2.45 Å (B–Pb, the film's atom first); contacts within 1.17 times their covalent radii and 0.7 Å of both atoms' shortest: B–Pb 3.4 per nm² at 2.45–2.60 Å, Ti–Br 12.7 per nm² at 2.54–3.07 Å, Ti–Pb 1.7 per nm² at 2.88–2.92 Å", "structure": {"cell_A": [[9.463, 0.0, 0.0], [0.0, 12.484, 0.0], [0.0, 0.0, 44.8]], "symbols": "Br Pb Br Br Br Pb Pb Br Br Br Pb Br Br Pb Br Br Br Pb Pb Br Br Br Pb Br Br Pb Br Br Br Pb Pb Br Br Br Pb Br Br Pb Br Br Br Pb Pb Br Br Br Pb Br Br Pb Br Br Br Pb Pb Br Br Br Pb Br Br Pb Br Br Br Pb Pb Br Br Br Pb Br Ti B B Ti Ti B B Ti Ti B B Ti Ti B B Ti Ti B B Ti Ti B B Ti Ti B B Ti Ti B B Ti Ti B B Ti Ti B B Ti Ti B B Ti Ti B B Ti Ti B B Ti Ti B B Ti Ti B B Ti Ti B B Ti Ti B B Ti Ti B B Ti Ti B B Ti Ti B B Ti Ti B B Ti Ti B B Ti Ti B B Ti Ti B B Ti Ti B B Ti Ti B B Ti Ti B B Ti Ti B B Ti Ti B B Ti Ti B B Ti Ti B B Ti Ti B B Ti Ti B B Ti Ti B B Ti Ti B B Ti Ti B B Ti", "substrate_atoms": 72, "positions_from_the_learned_potential_A": [[1.18, 12.0, 6.52], [3.54, 4.74, 7.49], [1.18, 6.51, 7.16], [3.55, 9.25, 8.22], [1.18, 2.84, 8.42], [3.55, 12.1, 8.28], [1.18, 8.54, 10.13], [3.55, 5.48, 10.17], [1.18, 11.42, 10.45], [3.55, 1.69, 11.03], [1.18, 3.46, 11.36], [3.55, 9.02, 12.0], [1.18, 6.4, 12.78], [3.55, 11.92, 13.47], [1.18, 1.31, 13.75], [3.55, 4.04, 14.36], [1.18, 10.1, 14.58], [3.55, 7.01, 14.58], [1.18, 3.27, 16.34], [3.55, 0.18, 16.35], [1.18, 6.24, 16.57], [3.55, 8.97, 17.18], [1.18, 10.85, 17.46], [3.55, 3.88, 18.14], [1.18, 1.26, 18.93], [3.21, 6.86, 19.58], [1.12, 8.72, 19.9], [3.52, 11.51, 20.53], [1.14, 4.81, 20.69], [3.52, 1.99, 20.5], [1.19, 11.29, 24.3], [3.25, 7.41, 22.54], [1.19, 2.35, 23.62], [4.19, 3.78, 24.48], [1.19, 5.84, 23.93], [4.24, 10.17, 24.56], [5.91, 12.0, 6.52], [8.27, 4.74, 7.49], [5.91, 6.51, 7.16], [8.28, 9.25, 8.22], [5.92, 2.84, 8.42], [8.28, 12.1, 8.28], [5.91, 8.54, 10.13], [8.28, 5.48, 10.17], [5.91, 11.42, 10.45], [8.28, 1.69, 11.03], [5.91, 3.46, 11.36], [8.28, 9.02, 12.0], [5.91, 6.4, 12.78], [8.28, 11.92, 13.47], [5.91, 1.31, 13.75], [8.28, 4.04, 14.36], [5.91, 10.1, 14.58], [8.28, 7.01, 14.58], [5.91, 3.27, 16.34], [8.28, 0.18, 16.35], [5.91, 6.24, 16.57], [8.28, 8.97, 17.18], [5.91, 10.85, 17.46], [8.28, 3.88, 18.14], [5.91, 1.26, 18.93], [8.36, 6.67, 19.73], [5.86, 8.43, 19.97], [8.29, 11.52, 20.5], [6.22, 4.6, 21.02], [8.02, 2.23, 20.69], [5.97, 10.76, 21.84], [8.58, 7.48, 22.59], [5.94, 1.12, 22.83], [7.65, 3.79, 24.49], [5.91, 6.48, 24.12], [7.59, 10.19, 24.57], [9.07, 5.42, 38.28], [7.49, 3.84, 38.02], [9.07, 9.6, 37.37], [7.49, 7.83, 37.21], [7.49, 4.72, 35.99], [9.07, 6.52, 35.97], [7.49, 6.89, 35.05], [9.07, 8.7, 34.96], [9.07, 5.58, 33.79], [7.49, 3.75, 33.69], [9.07, 9.63, 32.79], [7.49, 7.81, 32.7], [7.5, 4.69, 31.54], [9.07, 6.51, 31.45], [7.49, 6.87, 30.55], [9.07, 8.69, 30.46], [9.07, 5.58, 29.28], [7.49, 3.77, 29.14], [9.06, 9.63, 28.3], [7.49, 7.85, 28.24], [7.51, 4.72, 26.99], [9.06, 6.51, 26.87], [7.49, 6.97, 26.2], [9.11, 8.63, 25.98], [9.07, 11.66, 38.28], [7.49, 10.08, 38.02], [9.07, 3.36, 37.37], [7.49, 1.59, 37.21], [7.49, 10.96, 35.99], [9.07, 0.28, 35.97], [7.49, 0.65, 35.05], [9.07, 2.46, 34.96], [9.07, 11.82, 33.79], [7.49, 9.99, 33.69], [9.07, 3.39, 32.79], [7.49, 1.56, 32.7], [7.5, 10.93, 31.54], [9.07, 0.27, 31.45], [7.49, 0.64, 30.55], [9.07, 2.45, 30.43], [9.06, 11.82, 29.32], [7.49, 10.01, 29.22], [9.07, 3.39, 28.22], [7.49, 1.6, 28.23], [7.5, 10.95, 27.09], [9.05, 0.21, 26.93], [7.51, 0.67, 26.23], [9.14, 2.23, 25.88], [2.76, 5.42, 38.28], [1.19, 3.84, 38.02], [2.76, 9.6, 37.37], [1.19, 7.83, 37.21], [1.18, 4.72, 35.99], [2.76, 6.52, 35.97], [1.18, 6.89, 35.05], [2.76, 8.7, 34.96], [2.76, 5.58, 33.79], [1.19, 3.75, 33.69], [2.76, 9.63, 32.79], [1.19, 7.81, 32.7], [1.19, 4.69, 31.54], [2.76, 6.51, 31.45], [1.19, 6.87, 30.55], [2.76, 8.69, 30.46], [2.76, 5.58, 29.28], [1.19, 3.75, 29.17], [2.77, 9.63, 28.29], [1.19, 7.84, 28.23], [1.18, 4.71, 27.09], [2.77, 6.51, 26.87], [1.18, 6.94, 26.17], [2.72, 8.63, 25.99], [2.76, 11.66, 38.28], [1.19, 10.08, 38.02], [2.76, 3.36, 37.37], [1.19, 1.59, 37.21], [1.18, 10.96, 35.99], [2.76, 0.28, 35.97], [1.18, 0.65, 35.05], [2.76, 2.46, 34.96], [2.76, 11.82, 33.79], [1.19, 9.99, 33.69], [2.76, 3.39, 32.79], [1.19, 1.56, 32.7], [1.19, 10.93, 31.54], [2.76, 0.27, 31.45], [1.19, 0.64, 30.55], [2.76, 2.45, 30.43], [2.77, 11.82, 29.32], [1.18, 9.99, 29.24], [2.77, 3.39, 28.22], [1.19, 1.57, 28.2], [1.19, 10.89, 27.15], [2.78, 0.21, 26.93], [1.18, 0.5, 26.25], [2.7, 2.23, 25.88], [5.92, 5.42, 38.28], [4.34, 3.84, 38.02], [5.92, 9.6, 37.37], [4.34, 7.83, 37.21], [4.34, 4.72, 35.99], [5.92, 6.52, 35.97], [4.34, 6.89, 35.05], [5.92, 8.7, 34.96], [5.92, 5.58, 33.79], [4.34, 3.75, 33.69], [5.92, 9.63, 32.79], [4.34, 7.81, 32.7], [4.34, 4.69, 31.54], [5.92, 6.51, 31.45], [4.34, 6.87, 30.55], [5.92, 8.69, 30.46], [5.92, 5.58, 29.27], [4.34, 3.77, 29.14], [5.92, 9.65, 28.28], [4.34, 7.85, 28.24], [4.33, 4.72, 26.98], [5.92, 6.52, 26.93], [4.34, 6.97, 26.2], [5.92, 8.68, 26.02], [5.92, 11.66, 38.28], [4.34, 10.08, 38.02], [5.92, 3.36, 37.37], [4.34, 1.59, 37.21], [4.34, 10.96, 35.99], [5.92, 0.28, 35.97], [4.34, 0.65, 35.05], [5.92, 2.46, 34.96], [5.92, 11.82, 33.79], [4.34, 9.99, 33.69], [5.92, 3.39, 32.79], [4.34, 1.56, 32.7], [4.34, 10.93, 31.54], [5.92, 0.27, 31.45], [4.34, 0.64, 30.55], [5.92, 2.46, 30.43], [5.92, 11.83, 29.3], [4.34, 10.01, 29.22], [5.92, 3.4, 28.21], [4.35, 1.6, 28.23], [4.34, 10.95, 27.09], [5.92, 0.24, 26.87], [4.32, 0.67, 26.22], [5.92, 2.21, 25.78]], "relaxed_positions_A": [[1.18, 12.0, 6.52], [3.54, 4.74, 7.49], [1.18, 6.51, 7.16], [3.55, 9.25, 8.22], [1.18, 2.84, 8.42], [3.55, 12.1, 8.28], [1.18, 8.54, 10.13], [3.55, 5.48, 10.17], [1.18, 11.42, 10.45], [3.55, 1.69, 11.03], [1.18, 3.46, 11.36], [3.55, 9.02, 12.0], [1.18, 6.4, 12.78], [3.55, 11.92, 13.47], [1.18, 1.31, 13.75], [3.55, 4.04, 14.36], [1.18, 10.1, 14.58], [3.55, 7.01, 14.58], [1.18, 3.27, 16.34], [3.55, 0.18, 16.35], [1.18, 6.24, 16.57], [3.55, 8.97, 17.18], [1.18, 10.85, 17.46], [3.55, 3.88, 18.14], [1.18, 1.26, 18.93], [3.21, 6.82, 19.67], [1.13, 8.74, 19.87], [3.54, 11.49, 20.47], [1.13, 4.82, 20.66], [3.53, 1.95, 20.54], [1.2, 11.25, 24.29], [3.27, 7.43, 22.53], [1.19, 2.35, 23.53], [4.2, 3.74, 24.46], [1.16, 5.9, 23.96], [4.24, 10.2, 24.56], [5.91, 12.0, 6.52], [8.27, 4.74, 7.49], [5.91, 6.51, 7.16], [8.28, 9.25, 8.22], [5.92, 2.84, 8.42], [8.28, 12.1, 8.28], [5.91, 8.54, 10.13], [8.28, 5.48, 10.17], [5.91, 11.42, 10.45], [8.28, 1.69, 11.03], [5.91, 3.46, 11.36], [8.28, 9.02, 12.0], [5.91, 6.4, 12.78], [8.28, 11.92, 13.47], [5.91, 1.31, 13.75], [8.28, 4.04, 14.36], [5.91, 10.1, 14.58], [8.28, 7.01, 14.58], [5.91, 3.27, 16.34], [8.28, 0.18, 16.35], [5.91, 6.24, 16.57], [8.28, 8.97, 17.18], [5.91, 10.85, 17.46], [8.28, 3.88, 18.14], [5.91, 1.26, 18.93], [8.37, 6.68, 19.78], [5.86, 8.45, 19.92], [8.26, 11.52, 20.42], [6.2, 4.59, 20.98], [8.0, 2.24, 20.74], [5.98, 10.7, 21.85], [8.55, 7.53, 22.56], [5.92, 1.08, 22.82], [7.65, 3.73, 24.47], [5.92, 6.39, 24.21], [7.61, 10.22, 24.58], [9.07, 5.43, 38.28], [7.5, 3.85, 38.02], [9.07, 9.61, 37.36], [7.5, 7.84, 37.21], [7.49, 4.73, 35.99], [9.07, 6.53, 35.97], [7.49, 6.9, 35.05], [9.07, 8.71, 34.95], [9.07, 5.59, 33.79], [7.5, 3.76, 33.69], [9.07, 9.64, 32.79], [7.5, 7.82, 32.7], [7.5, 4.7, 31.54], [9.07, 6.52, 31.45], [7.5, 6.88, 30.54], [9.07, 8.7, 30.45], [9.08, 5.58, 29.26], [7.5, 3.78, 29.14], [9.07, 9.63, 28.28], [7.5, 7.85, 28.25], [7.53, 4.74, 26.99], [9.07, 6.52, 26.89], [7.47, 6.98, 26.2], [9.12, 8.63, 25.94], [9.07, 11.67, 38.28], [7.5, 10.09, 38.02], [9.07, 3.37, 37.36], [7.5, 1.6, 37.21], [7.49, 10.98, 35.99], [9.07, 0.29, 35.97], [7.49, 0.66, 35.05], [9.07, 2.47, 34.95], [9.07, 11.83, 33.79], [7.5, 10.0, 33.69], [9.07, 3.4, 32.79], [7.5, 1.57, 32.7], [7.5, 10.94, 31.54], [9.07, 0.28, 31.45], [7.5, 0.65, 30.54], [9.07, 2.46, 30.43], [9.06, 11.82, 29.3], [7.49, 10.02, 29.21], [9.07, 3.39, 28.22], [7.49, 1.61, 28.26], [7.52, 10.97, 27.09], [9.05, 0.24, 27.0], [7.52, 0.69, 26.25], [9.16, 2.21, 25.83], [2.76, 5.43, 38.28], [1.19, 3.85, 38.02], [2.76, 9.61, 37.36], [1.19, 7.84, 37.21], [1.19, 4.73, 35.99], [2.76, 6.53, 35.97], [1.19, 6.9, 35.05], [2.76, 8.71, 34.95], [2.76, 5.59, 33.79], [1.19, 3.76, 33.69], [2.76, 9.64, 32.79], [1.19, 7.82, 32.7], [1.19, 4.7, 31.54], [2.76, 6.52, 31.45], [1.19, 6.89, 30.54], [2.77, 8.7, 30.45], [2.76, 5.58, 29.26], [1.19, 3.75, 29.17], [2.77, 9.63, 28.28], [1.19, 7.84, 28.22], [1.19, 4.72, 27.09], [2.77, 6.52, 26.89], [1.19, 6.93, 26.18], [2.72, 8.63, 25.94], [2.76, 11.67, 38.28], [1.19, 10.09, 38.02], [2.76, 3.37, 37.36], [1.19, 1.6, 37.21], [1.19, 10.98, 35.99], [2.76, 0.29, 35.97], [1.19, 0.66, 35.05], [2.76, 2.47, 34.95], [2.76, 11.83, 33.79], [1.19, 10.0, 33.69], [2.76, 3.4, 32.79], [1.19, 1.57, 32.7], [1.19, 10.94, 31.54], [2.76, 0.28, 31.45], [1.19, 0.65, 30.54], [2.77, 2.46, 30.42], [2.78, 11.82, 29.3], [1.19, 10.0, 29.24], [2.77, 3.39, 28.22], [1.19, 1.56, 28.22], [1.19, 10.9, 27.15], [2.78, 0.24, 27.0], [1.19, 0.5, 26.23], [2.68, 2.21, 25.83], [5.92, 5.43, 38.28], [4.34, 3.85, 38.02], [5.92, 9.61, 37.36], [4.34, 7.84, 37.21], [4.34, 4.73, 35.99], [5.92, 6.53, 35.97], [4.34, 6.9, 35.05], [5.92, 8.71, 34.95], [5.92, 5.59, 33.79], [4.34, 3.76, 33.69], [5.92, 9.64, 32.79], [4.34, 7.82, 32.7], [4.34, 4.7, 31.54], [5.92, 6.52, 31.45], [4.34, 6.88, 30.54], [5.92, 8.7, 30.44], [5.92, 5.58, 29.26], [4.34, 3.78, 29.14], [5.92, 9.65, 28.25], [4.34, 7.85, 28.25], [4.31, 4.73, 26.98], [5.92, 6.52, 26.97], [4.37, 6.98, 26.2], [5.92, 8.7, 26.0], [5.92, 11.67, 38.28], [4.34, 10.09, 38.02], [5.92, 3.37, 37.36], [4.34, 1.6, 37.21], [4.34, 10.98, 35.99], [5.92, 0.29, 35.97], [4.34, 0.66, 35.05], [5.92, 2.47, 34.95], [5.92, 11.83, 33.79], [4.34, 10.0, 33.69], [5.92, 3.4, 32.79], [4.34, 1.57, 32.7], [4.34, 10.94, 31.54], [5.92, 0.28, 31.45], [4.34, 0.65, 30.54], [5.92, 2.47, 30.42], [5.92, 11.83, 29.28], [4.34, 10.02, 29.21], [5.92, 3.41, 28.2], [4.34, 1.61, 28.26], [4.32, 10.97, 27.08], [5.92, 0.27, 26.94], [4.32, 0.69, 26.24], [5.92, 2.13, 25.71]], "largest_force_eV_per_A": 0.031}, "notes_on_the_results": {"warnings": ["The joined cell has rearranged, moving an atom of Pb in PbBr₂ by 1.9 Å, and another search could end elsewhere.", "The crystals have begun to react or mix, and the values include that. These atoms have lost at least half of their shortest bonds to their own crystal, and are bonded to the other: 1 Pb of PbBr₂ (from Br to B).", "The comparison with measurements had no search of the whole zone, and took every spin–orbit shift from r²SCAN, so it doesn't test how the edges of PbBr₂ are found here."]}, "run_times": ["structure search with the learned potential PET-MAD and D3 (216 atoms): 652 s on 16 vCPUs (AMD EPYC).", "r²SCAN+rVV10 potentials and edges of a bulk crystal in our DFT code (12 atoms): 5 s on 16 vCPUs (AMD EPYC).", "HSE06 band edges of a bulk crystal in our DFT code (12 atoms): 11 s on 16 vCPUs (AMD EPYC).", "r²SCAN+rVV10 relaxation of a slab in our DFT code, 7 runs (72 to 216 atoms): 46 to 1,388 s each on 16 vCPUs (Intel Xeon).", "r²SCAN+rVV10 single point of a slab in our DFT code, 3 runs (216 atoms): 347 to 420 s each on 60 vCPUs (AMD EPYC, Intel Xeon).", "r²SCAN+rVV10 single point of a slab in our DFT code, 4 runs (72 to 144 atoms): 82 to 382 s each on 16 vCPUs (Intel Xeon).", "HSE06 band edges of PbBr₂, at listed points and over the zone, in our DFT code (12 atoms): 16 s on 16 vCPUs (AMD EPYC).", "HSE06 band edges of PbBr₂ over the zone, without and with spin–orbit coupling, each started from r²SCAN, in our DFT code (12 atoms): 86 s on 16 vCPUs (Intel Xeon)."]}